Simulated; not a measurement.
{"formula": "CaIrIn", "space_group": "Pnma", "property": "plasma frequency and Fermi velocity", "method": {"name": "r²SCAN", "program": "The DFT code and BoltzTraP2 26.3.1", "known_error": "In our tests on 28 metals, its plasma frequencies missed the measured ones by 13% in the median and were mostly too high, most of all in the magnets Fe and FeSn, at 1.7 and 2.6 times the measured."}, "notes": ["BoltzTraP2 interpolated the bands from 2430 irreducible k-points. The sums over the Fermi surface are at 300 K, without spin–orbit coupling. The plasma frequency is Drude's, unscreened. All electrons are taken to have one mean free path λ, which isn't calculated. Correlations that make electrons heavier are left out."], "values": {"plasma_frequency_eV": 4.19, "rms_fermi_velocity_1e5_m_per_s": 5.63, "resistivity_times_mean_free_path_1e-16_ohm_m2": 17.1, "lowest_plasma_frequency_eV": 3.86, "highest_plasma_frequency_eV": 4.43, "resistivity_times_mean_free_path_along_best_axis_1e-16_ohm_m2": 14.6, "resistivity_times_mean_free_path_along_worst_axis_1e-16_ohm_m2": 19.8}, "structure": {"cell": {"a": 7.298, "b": 4.342, "c": 8.257}, "sites": [["Ca", "4c", 0.0242, 0.25, 0.1759], ["Ir", "4c", 0.2768, 0.25, 0.8793], ["In", "4c", 0.1517, 0.25, 0.5687]], "relaxed_in": "r²SCAN", "starting_structure": "a guess, made by putting other elements into another crystal's structure, and relaxing or resizing it with learned potentials"}, "ground_state": {"method": "r²SCAN", "program": "dft", "energy_above_hull_meV_per_atom": 39, "magnetic_order": "none"}, "notes_on_the_results": {"notes": ["The plasma frequency is 4.43 eV along b, 4.25 along c and 3.86 along a, with a root mean square of 4.19. On their own k-mesh, these sums have 0.46 states per eV and atom at the Fermi level.", "The resistivity times λ is 14.6 × 10⁻¹⁶ Ω m² along b, 17.9 along c and 19.8 along a, with a harmonic mean of 17.1."]}, "run_times": {"this_property": ["r²SCAN single point with band energies, 10 runs (12 atoms, 168 k-points): from 9 s (bands at 69 k-points) to 37 s (bands at 1,215 k-points) on 16 vCPUs (AMD EPYC), summing to 3.3 min.", "BoltzTraP2, band interpolation and Boltzmann transport, 5 runs (12 atoms, 6 bands): from 6 s (69 irreducible k-points) to 33 s (2,430 irreducible k-points) on 4 vCPUs (Intel Xeon), summing to 61 s.", "Together these used 57 vCPU-minutes."]}}